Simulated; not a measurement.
{"material": "P4₂/nmc HfO₂(001) on P4/nmm BiOI(001)", "family": "junctions of semiconductors and insulators", "design": {"substrate": "BiOI", "film": "HfO2 P4_2/nmc", "fit": 1}, "method": "One abrupt interface between two stoichiometric slabs in vacuum, at 0 K, with the film strained to the substrate. Indices are on the axes of each space group's standard setting. Each crystal was relaxed beforehand in r²SCAN+rVV10 in VASP. The learned potential PET-MAD ranked its faces and endings, and with D3 chose the arrangement, and but for magnetic metals and some other magnets set the film's thinning and inner displacements and each slab's far face, which DFT holds as they are. r²SCAN+rVV10 in our DFT code (PAW, 480 eV, dipole correction) relaxed up to 6 Å on each side of the interface, and the same atoms of each slab alone, for up to three pairs of endings. The values are those of the pair with the highest work of separation less the cost of its two cuts, which is the potential's less what the bare slabs gain in DFT. Band edges are those of the unstrained bulk crystals in HSE06, plus any spin–orbit shift, lined up by the atoms' potentials in each slab's middle, and followed to the interface along any field there. The spin–orbit shifts of BiOI are HSE06's own, on that build. They're how far the whole zone's edges move, against the mean potential, when the coupling is turned on. The spin–orbit shifts of HfO₂ are from r²SCAN in VASP.", "check_against_measurements": {"summary": "The valence offsets were compared with published measurements on 103 pairs, whatever face was measured, and the conduction offsets on 40, many of them derived from measured gaps. They were 0.91 and 0.93 eV off (root mean square). Half of the valence offsets were within 0.38 eV, but 19 missed by over 1 eV, and the worst by 3.9 eV. Sorted afterwards, those with a face that is said to be made neutral by a partly filled plane, or with a warning of a field, did no better than predicting no change, and those with a gap of over 6 eV were about 1.2 eV off. The work and the dipole are unchecked. About a fifth of the library was added after this comparison: most of its magnets, ordered alloys and semimetals, every crystal of over 24 atoms, and those with Pr, Nd or a noble gas.", "properties": {"valence offset": {"bar": "missed, with a mean error in a change of 0.92 eV, against a bar of 0.35 and 1.76 for predicting no change", "least_change_taken_as_resolved": "0.95 eV"}, "conduction offset": {"bar": "missed, with a mean error in a change of 0.70 eV, against a bar of 0.35 and 1.42 for predicting no change", "least_change_taken_as_resolved": "0.95 eV"}}}, "warnings": ["Nothing tests how far the two crystals would react in time, or whether this interface could be grown. Other faces, endings or oxygen contents can give very different values."], "caution": "Some of these results are doubtful; see the notes after them.", "substrate": {"formula": "BiOI", "space_group": "P4/nmm", "lattice_lengths_A": [3.995, 3.995, 9.234], "face": "(001)", "cells_in_the_ending": 1, "outer_planes_before_relaxing": "I, Bi at 1.8 Å", "on_the_relaxed_bare_face": "each element's outermost atom lies at a depth of 0.0 Å for I, 1.9 Å for Bi and 3.1 Å for O", "hse06_gap_eV": 1.89, "r2scan_rvv10_gap_without_spin_orbit_coupling_eV": 1.91, "spin_orbit_coupling_included": true, "bare_ionisation_energy_eV": 6.88, "bare_electron_affinity_eV": 4.99}, "film": {"formula": "HfO2", "space_group": "P4_2/nmc", "lattice_lengths_A": [3.564, 3.564, 5.152], "face": "(001)", "cells_in_the_ending": 1, "outer_planes_before_relaxing": "O, Hf at 1.0 Å, O at 2.1 Å, O at 2.6 Å", "on_the_relaxed_bare_face": "each element's outermost atom lies at a depth of 0.0 Å for O and 0.9 Å for Hf", "note": "The lattice lengths are the unstrained crystal's, and the bare levels the strained film's.", "hse06_gap_eV": 6.3, "r2scan_rvv10_gap_without_spin_orbit_coupling_eV": 5.16, "spin_orbit_coupling_included": true, "bare_ionisation_energy_eV": 9.06, "bare_electron_affinity_eV": 2.76}, "fit": "5 cells of HfO₂(001) on 4 of BiOI(001), with [2-10] along [100], in 63.8 Å² and 153 atoms; the film is strained by +0.2% and +0.2% in the plane and +0.1% along its normal", "values": {"valence_offset_eV": -2.05, "conduction_offset_eV": 2.37, "work_of_separation_J_per_m2": 0.23, "shortest_distance_across_A": 3.24, "interface_dipole_eV": 0.13, "alignment": "straddling (type I), with the lower conduction edge in BiOI and the higher valence edge in BiOI"}, "standard_errors": {}, "definitions": {"valence_offset_eV": "The film's valence edge less the substrate's.", "conduction_offset_eV": "The film's conduction edge less the substrate's.", "work_of_separation_J_per_m2": "The energy to part the interface into two relaxed slabs, with the film still strained.", "shortest_distance_across_A": "The shortest distance between an atom of the substrate and one of the film.", "interface_dipole_eV": "How far joining raises the film's levels against the substrate's, from where a common vacuum level puts them."}, "search": ["the learned potential PET-MAD, with D3's dispersion, relaxed 32 placings, and has a work of separation of 0.18 J/m² for this one", "BiOI ends, before relaxing and in one cell of its face, in I, Bi at 1.8 Å", "HfO₂ ends, before relaxing and in one cell of its face, in O, Hf at 1.0 Å, O at 2.1 Å, O at 2.6 Å"], "other_endings": [], "bonding": "shortest distance across 3.24 Å (O–I, the film's atom first); contacts within 1.17 times their covalent radii and 0.7 Å of both atoms' shortest: none", "structure": {"cell_A": [[7.99, 0.0, 0.0], [0.0, 7.99, 0.0], [0.0, 0.0, 50.4]], "symbols": "I Bi O O Bi I I Bi O O Bi I I Bi O O Bi I I Bi O O Bi I I Bi O O Bi I I Bi O O Bi I I Bi O O Bi I I Bi O O Bi I O Hf O O Hf O O Hf O O Hf O O Hf O O Hf O O Hf O O Hf O O Hf O O Hf O O Hf O O Hf O O Hf O O Hf O O Hf O O Hf O O Hf O O Hf O O Hf O O Hf O O Hf O O Hf O O Hf O O Hf O O Hf O O Hf O O Hf O O Hf O O Hf O O Hf O O Hf O O Hf O O Hf O O Hf O O Hf O", "substrate_atoms": 48, "positions_from_the_learned_potential_A": [[2.0, 0.0, 7.22], [7.99, 1.99, 9.08], [7.99, 7.99, 10.3], [2.0, 2.0, 10.3], [2.0, 0.0, 11.52], [0.0, 2.0, 13.36], [2.0, 0.0, 16.46], [0.0, 2.0, 18.31], [0.0, 7.99, 19.53], [2.0, 1.99, 19.53], [2.0, 0.0, 20.75], [0.05, 1.99, 22.63], [2.0, 4.0, 7.22], [7.99, 5.99, 9.08], [7.99, 3.99, 10.3], [2.0, 5.99, 10.3], [2.0, 3.99, 11.52], [0.0, 5.99, 13.36], [2.0, 3.99, 16.46], [0.0, 5.99, 18.31], [0.0, 3.99, 19.52], [1.99, 5.99, 19.52], [2.0, 4.0, 20.75], [7.93, 5.97, 22.6], [5.99, 0.0, 7.22], [3.99, 1.99, 9.08], [3.99, 7.99, 10.3], [5.99, 2.0, 10.3], [5.99, 0.0, 11.52], [3.99, 2.0, 13.36], [5.99, 0.0, 16.46], [3.99, 2.0, 18.31], [4.0, 0.0, 19.53], [6.0, 1.99, 19.53], [6.0, 0.0, 20.74], [4.05, 2.02, 22.56], [5.99, 4.0, 7.22], [3.99, 5.99, 9.08], [3.99, 3.99, 10.3], [5.99, 5.99, 10.3], [5.99, 3.99, 11.52], [3.99, 5.99, 13.36], [5.99, 3.99, 16.46], [3.99, 5.99, 18.31], [3.99, 4.0, 19.52], [5.99, 6.0, 19.52], [6.0, 4.0, 20.75], [3.93, 5.99, 22.57], [7.55, 5.6, 43.18], [0.36, 4.0, 42.24], [1.96, 4.8, 41.31], [7.55, 5.6, 40.57], [1.15, 6.4, 39.6], [1.97, 4.81, 38.61], [7.57, 5.62, 38.0], [0.37, 4.02, 36.99], [1.97, 4.81, 35.96], [7.56, 5.61, 35.45], [1.17, 6.41, 34.42], [1.97, 4.81, 33.38], [7.56, 5.61, 32.87], [0.37, 4.02, 31.84], [1.98, 4.8, 30.83], [7.56, 5.6, 30.22], [1.17, 6.44, 29.24], [1.8, 4.75, 28.27], [7.25, 5.47, 27.46], [7.89, 3.81, 26.53], [1.54, 4.62, 25.61], [1.16, 2.4, 43.18], [1.96, 0.8, 42.24], [3.56, 1.6, 41.31], [1.16, 2.4, 40.57], [2.75, 3.21, 39.6], [3.57, 1.62, 38.61], [1.18, 2.42, 38.0], [1.97, 0.82, 36.99], [3.57, 1.62, 35.96], [1.17, 2.42, 35.45], [2.77, 3.22, 34.42], [3.57, 1.62, 33.38], [1.17, 2.42, 32.87], [1.97, 0.82, 31.84], [3.58, 1.6, 30.83], [1.16, 2.41, 30.22], [2.77, 3.25, 29.23], [3.38, 1.55, 28.27], [0.84, 2.29, 27.46], [1.5, 0.61, 26.56], [3.11, 1.41, 25.63], [4.36, 4.0, 43.18], [5.15, 2.4, 42.24], [6.75, 3.2, 41.31], [4.36, 4.0, 40.57], [5.95, 4.81, 39.6], [6.77, 3.22, 38.61], [4.37, 4.02, 38.0], [5.17, 2.42, 36.99], [6.76, 3.22, 35.96], [4.37, 4.02, 35.45], [5.96, 4.81, 34.42], [6.76, 3.22, 33.38], [4.37, 4.02, 32.87], [5.17, 2.42, 31.84], [6.77, 3.2, 30.83], [4.36, 4.0, 30.22], [5.97, 4.84, 29.24], [6.58, 3.15, 28.27], [4.04, 3.88, 27.45], [4.69, 2.21, 26.54], [6.31, 3.03, 25.62], [5.95, 0.8, 43.18], [6.75, 7.19, 42.24], [0.36, 0.0, 41.31], [5.96, 0.8, 40.57], [7.55, 1.61, 39.6], [0.37, 0.02, 38.61], [5.97, 0.82, 38.0], [6.76, 7.21, 36.99], [0.37, 0.02, 35.96], [5.97, 0.82, 35.45], [7.56, 1.62, 34.42], [0.37, 0.02, 33.38], [5.96, 0.82, 32.87], [6.76, 7.21, 31.84], [0.38, 0.0, 30.83], [5.96, 0.81, 30.22], [7.55, 1.65, 29.24], [0.18, 7.94, 28.27], [5.64, 0.7, 27.46], [6.32, 7.01, 26.57], [7.92, 7.83, 25.62], [2.76, 7.19, 43.18], [3.56, 5.6, 42.24], [5.16, 6.39, 41.31], [2.76, 7.19, 40.57], [4.35, 0.01, 39.6], [5.17, 6.41, 38.61], [2.78, 7.21, 38.0], [3.57, 5.61, 36.99], [5.17, 6.41, 35.96], [2.77, 7.21, 35.45], [4.37, 0.02, 34.42], [5.17, 6.41, 33.38], [2.77, 7.21, 32.87], [3.57, 5.61, 31.84], [5.17, 6.4, 30.83], [2.76, 7.2, 30.22], [4.36, 0.05, 29.24], [5.0, 6.35, 28.29], [2.44, 7.07, 27.46], [3.1, 5.41, 26.54], [4.75, 6.24, 25.65]], "relaxed_positions_A": [[2.0, 0.0, 7.22], [7.99, 1.99, 9.08], [7.99, 7.99, 10.3], [2.0, 2.0, 10.3], [2.0, 0.0, 11.52], [0.0, 2.0, 13.36], [2.0, 0.0, 16.46], [0.0, 2.0, 18.31], [-0.0, 7.99, 19.53], [2.0, 1.99, 19.52], [2.0, 0.0, 20.73], [0.05, 1.99, 22.62], [2.0, 4.0, 7.22], [7.99, 5.99, 9.08], [7.99, 3.99, 10.3], [2.0, 5.99, 10.3], [2.0, 3.99, 11.52], [0.0, 5.99, 13.36], [2.0, 3.99, 16.46], [0.0, 5.99, 18.31], [-0.0, 3.99, 19.52], [1.99, 5.99, 19.52], [1.99, 4.0, 20.74], [7.94, 5.98, 22.61], [5.99, 0.0, 7.22], [3.99, 1.99, 9.08], [3.99, 7.99, 10.3], [5.99, 2.0, 10.3], [5.99, 0.0, 11.52], [3.99, 2.0, 13.36], [5.99, 0.0, 16.46], [3.99, 2.0, 18.31], [4.0, 0.0, 19.52], [6.0, 1.99, 19.52], [6.0, -0.0, 20.73], [4.05, 2.02, 22.56], [5.99, 4.0, 7.22], [3.99, 5.99, 9.08], [3.99, 3.99, 10.3], [5.99, 5.99, 10.3], [5.99, 3.99, 11.52], [3.99, 5.99, 13.36], [5.99, 3.99, 16.46], [3.99, 5.99, 18.31], [4.0, 3.99, 19.52], [5.99, 6.0, 19.52], [5.99, 3.99, 20.74], [3.94, 5.99, 22.55], [7.55, 5.6, 43.17], [0.36, 4.0, 42.23], [1.96, 4.8, 41.3], [7.55, 5.6, 40.57], [1.15, 6.41, 39.6], [1.97, 4.82, 38.6], [7.57, 5.62, 38.0], [0.37, 4.02, 36.99], [1.97, 4.82, 35.95], [7.56, 5.62, 35.45], [1.17, 6.42, 34.41], [1.97, 4.82, 33.37], [7.56, 5.62, 32.87], [0.37, 4.02, 31.83], [1.97, 4.81, 30.83], [7.55, 5.6, 30.23], [1.17, 6.43, 29.24], [1.8, 4.75, 28.28], [7.26, 5.47, 27.47], [7.89, 3.8, 26.54], [1.55, 4.61, 25.63], [1.16, 2.41, 43.17], [1.96, 0.81, 42.23], [3.56, 1.61, 41.3], [1.16, 2.41, 40.57], [2.75, 3.21, 39.6], [3.57, 1.62, 38.6], [1.18, 2.43, 38.0], [1.97, 0.83, 36.99], [3.57, 1.62, 35.95], [1.17, 2.42, 35.45], [2.77, 3.22, 34.41], [3.57, 1.62, 33.37], [1.17, 2.42, 32.87], [1.97, 0.83, 31.83], [3.57, 1.61, 30.83], [1.16, 2.41, 30.22], [2.77, 3.24, 29.24], [3.38, 1.55, 28.28], [0.84, 2.28, 27.47], [1.5, 0.61, 26.57], [3.12, 1.41, 25.65], [4.35, 4.0, 43.17], [5.15, 2.41, 42.23], [6.75, 3.2, 41.3], [4.36, 4.0, 40.57], [5.95, 4.81, 39.6], [6.76, 3.22, 38.6], [4.37, 4.02, 38.0], [5.16, 2.42, 36.99], [6.76, 3.22, 35.95], [4.37, 4.02, 35.45], [5.96, 4.82, 34.41], [6.76, 3.22, 33.37], [4.36, 4.02, 32.87], [5.16, 2.42, 31.83], [6.77, 3.21, 30.83], [4.36, 4.01, 30.22], [5.97, 4.83, 29.24], [6.58, 3.15, 28.27], [4.04, 3.87, 27.47], [4.7, 2.21, 26.55], [6.31, 3.04, 25.63], [5.95, 0.81, 43.17], [6.75, 7.2, 42.23], [0.36, 0.01, 41.3], [5.95, 0.81, 40.57], [7.54, 1.62, 39.6], [0.37, 0.03, 38.6], [5.97, 0.83, 38.0], [6.76, 7.22, 36.99], [0.37, 0.03, 35.95], [5.96, 0.83, 35.45], [7.56, 1.62, 34.41], [0.37, 0.03, 33.37], [5.96, 0.83, 32.87], [6.76, 7.22, 31.83], [0.38, 0.02, 30.83], [5.95, 0.82, 30.23], [7.56, 1.65, 29.23], [0.17, 7.93, 28.28], [5.64, 0.69, 27.48], [6.32, 7.01, 26.58], [7.93, 7.83, 25.63], [2.76, 7.2, 43.17], [3.55, 5.6, 42.23], [5.15, 6.4, 41.3], [2.76, 7.2, 40.57], [4.35, 0.02, 39.6], [5.17, 6.42, 38.6], [2.77, 7.22, 38.0], [3.57, 5.62, 36.99], [5.16, 6.42, 35.95], [2.77, 7.22, 35.45], [4.36, 0.03, 34.41], [5.16, 6.42, 33.37], [2.77, 7.22, 32.87], [3.57, 5.62, 31.83], [5.17, 6.41, 30.83], [2.76, 7.2, 30.22], [4.36, 0.05, 29.24], [5.0, 6.35, 28.3], [2.44, 7.07, 27.47], [3.11, 5.4, 26.56], [4.76, 6.23, 25.67]], "largest_force_eV_per_A": 0.062}, "notes_on_the_results": {"warnings": ["The comparison with measurements had no search of the whole zone, and took every spin–orbit shift from r²SCAN, so it doesn't test how the edges of BiOI are found here."]}, "run_times": ["structure search with the learned potential PET-MAD and D3 (153 atoms): 473 s on 16 vCPUs (AMD EPYC).", "r²SCAN+rVV10 potentials and edges of a bulk crystal in our DFT code, 2 runs (6 atoms): 4 to 7 s each on 16 vCPUs (AMD EPYC).", "HSE06 band edges of a bulk crystal in our DFT code, 2 runs (6 atoms): 7 to 9 s each on 16 vCPUs (AMD EPYC, Intel Xeon).", "r²SCAN+rVV10 relaxation of a slab in our DFT code, 3 runs (48 to 153 atoms): 22 to 235 s each on 16 vCPUs (Intel Xeon).", "r²SCAN+rVV10 single point of a slab in our DFT code, 3 runs (48 to 153 atoms): 66 to 420 s each on 16 vCPUs (Intel Xeon).", "HSE06 band edges of BiOI, at listed points and over the zone, in our DFT code (6 atoms): 17 s on 16 vCPUs (Intel Xeon).", "HSE06 band edges of BiOI over the zone, without and with spin–orbit coupling, each started from r²SCAN, in our DFT code (6 atoms): 41 s on 16 vCPUs (Intel Xeon).", "HSE06 band edges of HfO₂, at listed points and over the zone, in our DFT code (6 atoms): 7 s on 16 vCPUs (AMD EPYC)."]}